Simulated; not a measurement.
{"property": "local vibrational modes of a defect", "host": "4H-SiC", "formula": "SiC", "defect": "Mg on a site of Si paired with P on a site of Si", "symbol": "Mg_Si–P_Si", "charge": "+1", "space_group_of_the_host": "P6_3mc", "series": ["Local modes of P on a site of Si paired with another defect, in 4H-SiC", "Local modes of Mg_Si–P_Si in 4H-SiC, by charge", "Local modes of Mg_Si–P_Si(+1) across hosts"], "method": "Every value is calculated by DFT, and not measured, in the plane-wave PAW program VASP 6.6.1, and is in the meta-GGA r²SCAN unless it's under another method's name. The cell has 96 sites, on the lattice of r²SCAN in our DFT code, with one mean-value k-point, a cutoff of 500 eV and the PAW files C_GW_new, Mg, P_GW and Si. Its charge has a uniform background, and its forces no correction for that. Each run began with a rough one in PBEsol, from neutral atoms, whose mismatch in charge can set off a BRMIX warning there. The form and spin that it starts from were the lowest at this charge in HSE06, in a search of many sites, shapes and spins in our DFT code, on an earlier build, in which this charge is stable for some Fermi levels. That leaves out states whose carrier spreads into the host's bands. Such a search misses a lower form in about 4% of cases. r²SCAN relaxed that start, and moved the light atom (P#1) by ±0.02 Å along three axes. The other force constants began as the perfect supercell's in r²SCAN, with guessed springs for new bonds. Those that a local mode needs were then calculated, by further moves along it, until at least 95% of it lay along calculated moves. That analysis is by our own code. To compare methods, the screened hybrid HSE06 and the GGAs PBEsol and RPBE were each set to relax the defect in that cell, and to move one light atom there along its stiffest axis. All keep that one lattice. Each method's own would change its values. There is no dispersion term, spin–orbit coupling, temperature or zero-point expansion of the lattice.", "lab_check": "For modes of heavier atoms, r²SCAN passed a check against 45 measured lines in semiconductors, with none in an oxide. It found no mode for one. Its harmonic values of the rest were 2.0% off on average and 9% at worst, and its changes between defects in one host were 8% off, with the right sign in 269 of the 270 that were over 3%. HSE06 was about 2% off, and PBEsol and RPBE 3 to 4% too low. Over both H and heavier atoms, 45 isotope shifts were 4.6% off. Most of the measured lines were read in abstracts, reviews and tables, and no mode in a gap of the host's bands was among them.", "known_error": "In 95 defects in oxides, nitrides and other crystals with wide gaps, a cell of about twice this size changed local modes by 0.5% on average and 2.6% at most, but for one that relaxed otherwise. A 2×2×2 k-mesh changed those of about 120 defects by 0.2% on average and 3% at most. Harder PAW files at 950 eV changed 115 defects' modes by 0.5% on average and 7% at most. Moving every atom changed three defects' by at most 0.2%. A mode near a band's edge can count as local in one cell and not in another, and one can be missed if it's weakly localised, above all in a gap, or if it lies mostly on a displaced neighbour. Under 1,000 cm⁻¹ HSE06's values, which come from its forces, are now and then rough. ", "definitions": "A local mode here lies outside the perfect crystal's phonon bands (over 1% above their top, or in a gap and 2.5% clear of them), and has at least 30% of its kinetic energy on the light atoms and their neighbours. The defect's other atoms may have modes of their own, which are given apart, and only where they were calculated and lie over 2% above the bands. The point group is that of the atoms within about 3 Å of the defect, to 0.05 Å. Modes that it makes degenerate are given as one, at their mean, since the cell's shape and its k-points can split them, and can lower the point group too. Wavenumbers are harmonic unless they're called anharmonic, and are for each element's commonest isotope. Whether a mode shows in infrared absorption or Raman scattering isn't calculated. A light atom's force constants and own wavenumbers are with every other atom held, along its three principal axes, and aren't lines of a spectrum. Its quartiles are those of the wavenumbers among which its kinetic energy along that axis is shared once all atoms move. Inside the host's bands these are rough, since they rest mostly on the perfect crystal's force constants, and are no sharp lines. A small v is a vacancy.", "structure_in_r²SCAN": {"shape": "One P lies on a 4-fold site of Si, with 4 C at 1.74 to 1.84 Å. One Mg lies on a 4-fold site of Si, with 4 C at 2.07 to 2.14 Å. Those two atoms are 3.08 Å apart.", "point_group": "C1", "atoms_Å": {"P#1": "0.000 0.000 0.000", "C#2": "1.336 0.915 -0.642", "C#3": "-1.514 0.822 -0.581", "C#4": "0.013 -1.737 -0.589", "C#5": "0.014 -0.030 1.841", "Mg#6": "3.077 -0.017 -0.029", "C#7": "3.113 -0.038 2.114", "C#8": "3.109 -2.030 -0.669", "C#9": "4.835 0.956 -0.667"}, "largest_force_left_eV/Å": 0.007}, "electrons_in_r²SCAN": {"net_spin_μB": 2, "moments_in_the_atoms'_spheres_μB": {"Mg#6": 0.05, "C#7": 0.25, "C#8": 0.26, "C#9": 0.24}, "least_gap_within_one_spin_at_the_k_point_eV": 0.46, "energies_of_other_net_spins_above_it_unrelaxed_eV": {"0 μB, with every electron paired (opposed spins weren't tried, and may lie lower)": 0.32, "4 μB": 3.1}}, "top_of_the_host's_phonon_bands_in_r²SCAN": "956 cm⁻¹, from the force constants of a perfect cell of 160 sites. Those lack the long-range field of the longest longitudinal optical waves, which may lie higher, or in a gap. Without that field a gap among the optical bands can also close, and a mode in it then isn't listed.", "local_modes": "In r²SCAN none was found about P#1, whose motion is shared among the host's own modes, or only weakly localised.", "light_atoms_in_r²SCAN": [{"atom": "P#1", "neighbours_Å": {"C#2": 1.742, "C#3": 1.818, "C#4": 1.834, "C#5": 1.841}, "principal_axes": [{"axis": "-0.79 -0.52 0.33", "force_constant_eV/Å²": 35.8, "own_wavenumber_cm⁻¹": 561, "quartiles_cm⁻¹": [340, 450, 620]}, {"axis": "-0.56 0.83 -0.03", "force_constant_eV/Å²": 29.5, "own_wavenumber_cm⁻¹": 509, "quartiles_cm⁻¹": [340, 440, 560]}, {"axis": "0.26 0.20 0.94", "force_constant_eV/Å²": 28.8, "own_wavenumber_cm⁻¹": 503, "quartiles_cm⁻¹": [340, 430, 570]}]}], "own_wavenumber_of_P#1_along_its_stiffest_axis": {"by_method_cm⁻¹": {"r²SCAN": 561, "HSE06": 569, "PBEsol": 552, "RPBE": 553}, "methods'_range_as_%_of_their_mean": 3.0}, "bonds_by_method_Å": {"P#1–C#2": {"r²SCAN": 1.742, "HSE06": 1.742, "PBEsol": 1.743, "RPBE": 1.746}}, "host_crystal": {"primitive_cell_Å": ["3.0779 0.0000 0.0000", "-1.5390 2.6655 0.0000", "0.0000 0.0000 10.0772"], "supercell_matrices": {"96 sites": [[4, 2, 0], [-2, 2, 0], [1, 2, 1]]}}, "run_times": ["r²SCAN relaxation, force constants and local modes, in VASP, in the small cell (96 atoms): 4,004 s on 16 vCPUs (AMD EPYC).", "HSE06 relaxation and displacements, in VASP, in the small cell (96 atoms): 817 s on 32 vCPUs (Intel Xeon).", "PBEsol relaxation and displacements, in VASP, in the small cell (96 atoms): 314 s on 16 vCPUs (Intel Xeon).", "RPBE relaxation and displacements, in VASP, in the small cell (96 atoms): 515 s on 16 vCPUs (AMD EPYC).", "r²SCAN single point at another spin, in VASP, in the small cell, 2 runs (96 atoms): 105 to 249 s each on 16 vCPUs (AMD EPYC)."]}